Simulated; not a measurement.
{"material": "Pm-3m TaIr₃(111) on R-3c Al₂O₃(0001)", "family": "metals on semiconductors and insulators", "design": {"substrate": "Al2O3", "film": "TaIr3", "fit": 1}, "method": "One abrupt interface between two stoichiometric slabs in vacuum, at 0 K, with the film strained to the substrate. Indices are on the axes of each space group's standard setting. Each crystal was relaxed beforehand in r²SCAN+rVV10 in VASP. The learned potential PET-MAD ranked its faces and endings, and with D3 chose the arrangement, and but for magnetic metals and some other magnets set the film's thinning and inner displacements and each slab's far face, which DFT holds as they are. r²SCAN+rVV10 in our DFT code (PAW, 480 eV, dipole correction) relaxed up to 6 Å on each side of the interface, and the same atoms of each slab alone, for up to three pairs of endings. The values are those of the pair with the highest work of separation less the cost of its two cuts, which is the potential's less what the bare slabs gain in DFT. Band edges are those of the unstrained bulk crystals in HSE06, plus any spin–orbit shift from r²SCAN in VASP, lined up by the atoms' potentials in each slab's middle, and followed to the interface along any field there.", "check_against_measurements": {"summary": "The barriers were compared with published measurements on 249 pairs, whatever face was measured and with a pair's two barriers related by its measured gap, and were 0.45 eV off for electrons and 0.53 for holes (root mean square), with the largest misses on wide gaps. Their differences between two substrates under one metal beat predicting none, though for electrons only narrowly without the gaps of over 5 eV, but those between two metals on one substrate didn't: they were 0.44 eV off against 0.38, though 70% of those measured at 0.2 eV or more had the right sign. The works were compared with those of 62 pairs, mostly from liquid drops on ceramics or glass and then raised by 28% (the median by which the solid metals' calculated surface energies exceed their liquids' measured surface tensions), and were 0.76 J/m² too high on average, most of all on nitrides, SiC and diamond, and their differences were worse than predicting none (1.04 against 0.54 J/m²). The dipole is unchecked. Where two metals' barriers were calculated to differ by 0.65 eV or more, the measured difference was typically a third of that, so a ranking of metals is the calculation's, and may not hold in real contacts. The 25 electron barriers that were calculated at 0.6 eV or less, with 1.5 eV or more for holes, were 0.5 eV too low on average. About a fifth of the library was added after this comparison: most of its magnets, ordered alloys and semimetals, every crystal of over 24 atoms, and those with Pr, Nd or a noble gas. Eleven electron barriers with those metals, seven of them Cr's, were then 0.77 eV off, or 0.43 without Cr on BN, which was 2.2 eV too low. Three more were stopped unfinished.", "properties": {"electron barrier": {"bar": "missed, with an error in a change of substrate of 0.63 eV, against a bar of 0.40 and 1.31 for predicting no change", "least_change_taken_as_resolved": "0.65 eV"}, "hole barrier": {"bar": "missed, with an error in a change of substrate of 0.80 eV, against a bar of 0.40 and 1.71 for predicting no change", "least_change_taken_as_resolved": "0.8 eV"}}, "failed": {"a barrier's change between two metals on one substrate": "an error of 0.44 eV, against a bar of 0.40 and 0.38 for predicting no change", "work of separation": "an error in a change of 1.04 J/m², against a bar of 0.45 and 0.54 for predicting no change"}}, "known_limit": "Against measurements of liquid metals on crystals with a gap, this method's works of separation did worse than predicting no change. They are those of ideal, clean faces, and can be many times the measured ones, above all on diamond, SiC and nitrides. Our DFT code often warns that a k-mesh, which is shifted off Γ, lacks the crystal's symmetry. For 107 bulk crystals with that warning, the HSE06 gaps were within 0.1 eV of VASP's. Its effect on the slabs is untested.", "warnings": ["Nothing tests how far the two crystals would react in time, or whether this interface could be grown. Other faces, endings or oxygen contents can give very different values."], "substrate": {"formula": "Al2O3", "space_group": "R-3c", "lattice_lengths_A": [4.749, 4.749, 12.952], "face": "(0001)", "cells_in_the_ending": 1, "outer_planes_before_relaxing": "Al, O₃ at 0.8 Å, Al at 1.7 Å, Al at 2.2 Å", "on_the_relaxed_bare_face": "each element's outermost atom lies at a depth of 0.0 Å for Al and 0.2 Å for O", "hse06_gap_eV": 8.2, "r2scan_rvv10_gap_without_spin_orbit_coupling_eV": 7.18, "spin_orbit_coupling_included": false, "bare_ionisation_energy_eV": 7.6, "bare_electron_affinity_eV": -0.6}, "film": {"formula": "TaIr3", "space_group": "Pm-3m", "lattice_lengths_A": [3.886, 3.886, 3.886], "face": "(111)", "cells_in_the_ending": 1, "outer_planes_before_relaxing": "TaIr₃, TaIr₃ at 2.2 Å", "on_the_relaxed_bare_face": "each element's outermost atom lies at a depth of 0.0 Å for Ir and 0.0 Å for Ta", "note": "The lattice lengths are the unstrained crystal's, and the bare levels the strained film's.", "bare_work_function_eV": 5.44}, "fit": "3 cells of TaIr₃(111) on 4 of Al₂O₃(0001), with [11-2] along [1-210], in 78.1 Å² and 232 atoms; the film is strained by −0.2% and −0.2% in the plane and +0.3% along its normal", "values": {"electron_barrier_eV": 4.08, "hole_barrier_eV": 4.12, "work_of_separation_J_per_m2": 1.97, "shortest_distance_across_A": 2.34, "interface_dipole_eV": 1.95}, "standard_errors": {}, "definitions": {"electron_barrier_eV": "The substrate's conduction edge less the Fermi level.", "hole_barrier_eV": "The Fermi level less the substrate's valence edge.", "work_of_separation_J_per_m2": "The energy to part the interface into two relaxed slabs, with the film still strained.", "shortest_distance_across_A": "The shortest distance between an atom of the substrate and one of the film.", "interface_dipole_eV": "How far joining raises the film's levels against the substrate's, from where a common vacuum level puts them."}, "search": ["the learned potential PET-MAD, with D3's dispersion, relaxed 32 placings, and has a work of separation of 2.09 J/m² for this one", "Al₂O₃ ends, before relaxing and in one cell of its face, in Al, O₃ at 0.8 Å, Al at 1.7 Å, Al at 2.2 Å", "TaIr₃ ends, before relaxing and in one cell of its face, in TaIr₃, TaIr₃ at 2.2 Å"], "other_endings": [], "bonding": "shortest distance across 2.34 Å (Ta–O, the film's atom first); contacts within 1.17 times their covalent radii and 0.7 Å of both atoms' shortest: Ta–O 3.8 per nm² at 2.34–2.35 Å, Ir–Al 11.5 per nm² at 2.55–2.59 Å, Ta–Al 3.8 per nm² at 2.70–2.71 Å", "structure": {"cell_A": [[9.498, 0.0, 0.0], [-4.749, 8.226, 0.0], [0.0, 0.0, 43.2]], "symbols": "Al O O O Al Al O O O Al Al O O O Al Al O O O Al Al O O O Al Al O O O Al Al O O O Al Al O O O Al Al O O O Al Al O O O Al Al O O O Al Al O O O Al Al O O O Al Al O O O Al Al O O O Al Al O O O Al Al O O O Al Al O O O Al Al O O O Al Al O O O Al Al O O O Al Al O O O Al Al O O O Al Al O O O Al Al O O O Al Al O O O Al Al O O O Al Al O O O Al Al O O O Al Al O O O Al Al O O O Al Al O O O Al Ta Ir Ir Ir Ta Ir Ir Ir Ta Ir Ir Ir Ta Ir Ir Ir Ta Ir Ir Ir Ta Ir Ir Ir Ta Ir Ir Ir Ta Ir Ir Ir Ta Ir Ir Ir Ta Ir Ir Ir Ta Ir Ir Ir Ta Ir Ir Ir Ta Ir Ir Ir Ta Ir Ir Ir Ta Ir Ir Ir Ta Ir Ir Ir Ta Ir Ir Ir Ta Ir Ir Ir", "substrate_atoms": 160, "positions_from_the_learned_potential_A": [[0.0, 2.74, 7.1], [0.8, 1.27, 7.3], [0.87, 4.17, 7.3], [3.07, 2.78, 7.3], [2.37, 1.37, 8.18], [7.12, 4.11, 8.44], [1.64, 0.09, 9.44], [3.85, 1.37, 9.44], [1.63, 2.65, 9.44], [0.0, 2.74, 10.32], [2.37, 1.37, 10.78], [0.73, 4.0, 11.62], [-1.45, 2.74, 11.62], [0.73, 1.48, 11.62], [2.37, 4.11, 12.46], [0.0, 2.74, 12.94], [1.65, 2.85, 13.78], [-0.92, 4.11, 13.78], [4.02, 1.26, 13.78], [2.37, 1.37, 14.62], [0.0, 0.0, 15.1], [3.1, 2.63, 15.94], [0.92, 1.37, 15.94], [3.1, 0.11, 15.94], [-0.0, 2.74, 16.78], [2.37, 1.37, 17.26], [-0.73, 1.48, 18.1], [1.45, 2.74, 18.1], [-0.73, 4.0, 18.1], [2.38, 4.11, 18.94], [0.0, 2.75, 19.41], [0.72, 1.29, 20.28], [0.93, 4.12, 20.24], [3.13, 2.85, 20.28], [2.38, 1.37, 21.24], [9.47, 0.04, 21.55], [1.56, 0.11, 22.36], [3.88, 1.3, 22.36], [1.69, 2.71, 22.36], [0.06, 2.87, 22.89], [-2.37, 6.86, 7.1], [-1.57, 5.38, 7.3], [3.25, 0.06, 7.3], [0.7, 6.89, 7.3], [0.0, 5.48, 8.18], [4.75, 8.23, 8.44], [-0.74, 4.2, 9.44], [1.48, 5.48, 9.44], [-0.74, 6.76, 9.44], [-2.37, 6.85, 10.32], [-0.0, 5.48, 10.78], [-1.65, 8.11, 11.62], [-3.83, 6.85, 11.62], [-1.65, 5.6, 11.62], [-0.0, 8.23, 12.46], [-2.37, 6.85, 12.94], [-0.73, 6.97, 13.78], [-3.29, 8.23, 13.78], [1.65, 5.37, 13.78], [-0.0, 5.48, 14.62], [-2.37, 4.11, 15.1], [0.73, 6.74, 15.94], [-1.45, 5.48, 15.94], [0.73, 4.22, 15.94], [-2.37, 6.85, 16.78], [0.0, 5.48, 17.26], [-3.1, 5.6, 18.1], [-0.92, 6.85, 18.1], [-3.1, 8.11, 18.1], [4.74, 0.0, 18.94], [-2.38, 6.86, 19.41], [-1.62, 5.4, 20.25], [-1.47, 8.21, 20.28], [0.71, 6.93, 20.29], [0.02, 5.45, 21.21], [-2.37, 4.11, 21.48], [-0.8, 4.24, 22.33], [1.51, 5.45, 22.36], [-0.75, 6.85, 22.65], [-2.51, 6.85, 22.89], [4.75, 2.74, 7.1], [5.55, 1.27, 7.3], [5.62, 4.17, 7.3], [7.82, 2.78, 7.3], [7.12, 1.37, 8.18], [2.37, 4.11, 8.44], [6.39, 0.09, 9.44], [8.6, 1.37, 9.44], [6.38, 2.65, 9.44], [4.75, 2.74, 10.32], [7.12, 1.37, 10.78], [5.48, 4.0, 11.62], [3.29, 2.74, 11.62], [5.48, 1.48, 11.62], [7.12, 4.11, 12.46], [4.75, 2.74, 12.94], [6.4, 2.85, 13.78], [3.83, 4.11, 13.78], [8.77, 1.26, 13.78], [7.12, 1.37, 14.62], [4.75, 0.0, 15.1], [7.85, 2.63, 15.94], [5.67, 1.37, 15.94], [7.85, 0.11, 15.94], [4.75, 2.74, 16.78], [7.12, 1.37, 17.26], [4.02, 1.48, 18.1], [6.2, 2.74, 18.1], [4.02, 4.0, 18.1], [-2.37, 4.11, 18.91], [4.75, 2.74, 19.41], [5.48, 1.25, 20.24], [5.64, 4.12, 20.25], [7.86, 2.82, 20.25], [7.08, 1.37, 21.2], [-0.02, 8.18, 21.55], [6.34, 0.08, 22.36], [8.68, 1.34, 22.65], [6.45, 2.69, 22.33], [4.83, 2.63, 22.9], [2.38, 6.86, 7.1], [3.18, 5.38, 7.3], [8.0, 0.06, 7.3], [5.45, 6.89, 7.3], [4.75, 5.48, 8.18], [0.0, 8.23, 8.44], [4.01, 4.2, 9.44], [6.23, 5.48, 9.44], [4.01, 6.76, 9.44], [2.37, 6.85, 10.32], [4.75, 5.48, 10.78], [3.1, 8.11, 11.62], [0.92, 6.85, 11.62], [3.1, 5.6, 11.62], [4.75, 8.23, 12.46], [2.37, 6.85, 12.94], [4.02, 6.97, 13.78], [1.45, 8.23, 13.78], [6.4, 5.37, 13.78], [4.75, 5.48, 14.62], [2.37, 4.11, 15.1], [5.48, 6.74, 15.94], [3.29, 5.48, 15.94], [5.48, 4.22, 15.94], [2.37, 6.85, 16.78], [4.75, 5.48, 17.26], [1.65, 5.6, 18.1], [3.83, 6.85, 18.1], [1.65, 8.11, 18.1], [0.0, 0.0, 18.94], [2.37, 6.86, 19.43], [3.14, 5.37, 20.29], [8.02, 0.04, 20.29], [5.47, 6.97, 20.24], [4.77, 5.52, 21.21], [2.43, 4.12, 21.55], [3.94, 4.15, 22.64], [6.23, 5.41, 22.33], [4.02, 6.81, 22.36], [2.38, 6.86, 22.97], [-3.96, 6.86, 36.06], [-1.59, 2.76, 36.09], [-1.59, 5.47, 36.09], [5.56, 4.11, 36.1], [7.12, 4.12, 33.97], [-0.0, 0.0, 33.89], [4.75, 5.49, 33.89], [-2.38, 6.86, 33.89], [3.95, 4.12, 31.64], [-3.17, 5.49, 31.65], [6.33, 2.75, 31.64], [3.96, 6.86, 31.65], [-3.96, 6.86, 29.45], [-1.58, 2.75, 29.4], [-1.59, 5.49, 29.4], [5.54, 4.11, 29.4], [-2.38, 4.12, 27.14], [-0.0, 0.01, 27.16], [4.74, 5.48, 27.17], [-2.37, 6.86, 27.13], [-0.72, 6.85, 24.93], [-3.14, 5.48, 24.97], [6.33, 2.77, 24.97], [4.0, 6.86, 24.96], [5.54, 1.37, 36.06], [3.16, 5.5, 36.09], [3.16, 8.21, 36.09], [0.81, 6.86, 36.1], [2.37, 6.86, 33.97], [4.75, 2.75, 33.89], [4.75, 0.0, 33.89], [7.12, 1.38, 33.89], [-0.79, 6.86, 31.64], [6.33, 0.01, 31.65], [1.58, 5.49, 31.64], [3.96, 1.38, 31.65], [5.54, 1.38, 29.45], [3.16, 5.49, 29.41], [7.92, 0.01, 29.4], [0.79, 6.86, 29.41], [2.37, 6.86, 27.08], [4.75, 2.75, 27.13], [-0.0, 8.22, 27.16], [7.13, 1.37, 27.17], [8.66, 1.32, 24.93], [6.31, 0.04, 24.96], [1.56, 5.45, 24.96], [3.93, 1.39, 24.96], [0.79, 4.11, 36.06], [3.16, 0.02, 36.09], [3.16, 2.73, 36.09], [0.81, 1.37, 36.1], [2.37, 1.38, 33.97], [-0.0, 5.49, 33.89], [-0.0, 2.75, 33.89], [2.37, 4.12, 33.89], [-0.79, 1.38, 31.64], [1.58, 2.75, 31.65], [1.58, 0.01, 31.64], [-0.79, 4.12, 31.65], [0.79, 4.12, 29.45], [3.16, 0.0, 29.4], [3.17, 2.75, 29.4], [0.79, 1.38, 29.4], [2.37, 1.38, 27.14], [-0.0, 5.49, 27.17], [-0.0, 2.74, 27.13], [2.38, 4.12, 27.16], [3.93, 4.18, 24.93], [1.58, 2.72, 24.96], [1.61, 0.02, 24.96], [-0.82, 4.1, 24.97]], "relaxed_positions_A": [[0.0, 2.74, 7.1], [0.8, 1.27, 7.3], [0.87, 4.17, 7.3], [3.07, 2.78, 7.3], [2.37, 1.37, 8.18], [7.12, 4.11, 8.44], [1.64, 0.09, 9.44], [3.85, 1.37, 9.44], [1.63, 2.65, 9.44], [0.0, 2.74, 10.32], [2.37, 1.37, 10.78], [0.73, 4.0, 11.62], [-1.45, 2.74, 11.62], [0.73, 1.48, 11.62], [2.37, 4.11, 12.46], [0.0, 2.74, 12.94], [1.65, 2.85, 13.78], [-0.92, 4.11, 13.78], [4.02, 1.26, 13.78], [2.37, 1.37, 14.62], [0.0, 0.0, 15.1], [3.1, 2.63, 15.94], [0.92, 1.37, 15.94], [3.1, 0.11, 15.94], [0.0, 2.74, 16.78], [2.37, 1.37, 17.26], [-0.73, 1.48, 18.1], [1.45, 2.74, 18.1], [-0.73, 4.0, 18.1], [2.38, 4.11, 18.94], [0.0, 2.75, 19.41], [0.73, 1.29, 20.29], [0.93, 4.12, 20.25], [3.12, 2.84, 20.29], [2.37, 1.37, 21.26], [9.48, 0.03, 21.54], [1.56, 0.1, 22.39], [3.88, 1.3, 22.39], [1.69, 2.71, 22.39], [0.03, 2.85, 22.87], [-2.37, 6.86, 7.1], [-1.57, 5.38, 7.3], [3.25, 0.06, 7.3], [0.7, 6.89, 7.3], [0.0, 5.48, 8.18], [4.75, 8.23, 8.44], [-0.74, 4.2, 9.44], [1.48, 5.48, 9.44], [-0.74, 6.76, 9.44], [-2.37, 6.85, 10.32], [-0.0, 5.48, 10.78], [-1.65, 8.11, 11.62], [-3.83, 6.85, 11.62], [-1.65, 5.6, 11.62], [0.0, 8.23, 12.46], [-2.37, 6.85, 12.94], [-0.73, 6.97, 13.78], [-3.29, 8.23, 13.78], [1.65, 5.37, 13.78], [0.0, 5.48, 14.62], [-2.37, 4.11, 15.1], [0.73, 6.74, 15.94], [-1.45, 5.48, 15.94], [0.73, 4.22, 15.94], [-2.37, 6.85, 16.78], [0.0, 5.48, 17.26], [-3.1, 5.6, 18.1], [-0.92, 6.85, 18.1], [-3.1, 8.11, 18.1], [4.74, 0.0, 18.94], [-2.38, 6.86, 19.41], [-1.63, 5.4, 20.25], [-1.48, 8.21, 20.29], [0.72, 6.94, 20.29], [0.01, 5.47, 21.23], [-2.38, 4.11, 21.47], [-0.8, 4.24, 22.32], [1.51, 5.44, 22.4], [-0.73, 6.84, 22.58], [-2.48, 6.83, 22.88], [4.75, 2.74, 7.1], [5.55, 1.27, 7.3], [5.62, 4.17, 7.3], [7.82, 2.78, 7.3], [7.12, 1.37, 8.18], [2.37, 4.11, 8.44], [6.39, 0.09, 9.44], [8.6, 1.37, 9.44], [6.38, 2.65, 9.44], [4.75, 2.74, 10.32], [7.12, 1.37, 10.78], [5.48, 4.0, 11.62], [3.29, 2.74, 11.62], [5.48, 1.48, 11.62], [7.12, 4.11, 12.46], [4.75, 2.74, 12.94], [6.4, 2.85, 13.78], [3.83, 4.11, 13.78], [8.77, 1.26, 13.78], [7.12, 1.37, 14.62], [4.75, 0.0, 15.1], [7.85, 2.63, 15.94], [5.67, 1.37, 15.94], [7.85, 0.11, 15.94], [4.75, 2.74, 16.78], [7.12, 1.37, 17.26], [4.02, 1.48, 18.1], [6.2, 2.74, 18.1], [4.02, 4.0, 18.1], [-2.37, 4.11, 18.91], [4.75, 2.74, 19.41], [5.48, 1.25, 20.25], [5.64, 4.12, 20.25], [7.86, 2.82, 20.25], [7.11, 1.37, 21.23], [-0.01, 8.2, 21.54], [6.33, 0.09, 22.39], [8.66, 1.33, 22.58], [6.45, 2.69, 22.32], [4.82, 2.66, 22.88], [2.38, 6.86, 7.1], [3.18, 5.38, 7.3], [8.0, 0.06, 7.3], [5.45, 6.89, 7.3], [4.75, 5.48, 8.18], [0.0, 8.23, 8.44], [4.01, 4.2, 9.44], [6.23, 5.48, 9.44], [4.01, 6.76, 9.44], [2.37, 6.85, 10.32], [4.75, 5.48, 10.78], [3.1, 8.11, 11.62], [0.92, 6.85, 11.62], [3.1, 5.6, 11.62], [4.75, 8.23, 12.46], [2.37, 6.85, 12.94], [4.02, 6.97, 13.78], [1.45, 8.23, 13.78], [6.4, 5.37, 13.78], [4.75, 5.48, 14.62], [2.37, 4.11, 15.1], [5.48, 6.74, 15.94], [3.29, 5.48, 15.94], [5.48, 4.22, 15.94], [2.37, 6.85, 16.78], [4.75, 5.48, 17.26], [1.65, 5.6, 18.1], [3.83, 6.85, 18.1], [1.65, 8.11, 18.1], [0.0, 0.0, 18.94], [2.37, 6.86, 19.43], [3.13, 5.38, 20.29], [8.02, 0.03, 20.29], [5.47, 6.97, 20.25], [4.76, 5.5, 21.23], [2.41, 4.12, 21.54], [3.94, 4.17, 22.58], [6.23, 5.41, 22.32], [4.03, 6.82, 22.39], [2.38, 6.86, 22.95], [-3.96, 6.85, 36.04], [-1.59, 2.75, 36.07], [-1.59, 5.46, 36.07], [5.56, 4.11, 36.07], [7.12, 4.11, 33.94], [-0.0, -0.0, 33.87], [4.75, 5.48, 33.87], [-2.38, 6.85, 33.87], [3.95, 4.11, 31.62], [-3.17, 5.48, 31.62], [6.33, 2.74, 31.62], [3.95, 6.85, 31.62], [-3.96, 6.85, 29.42], [-1.58, 2.74, 29.38], [-1.59, 5.48, 29.37], [5.54, 4.11, 29.38], [-2.37, 4.12, 27.14], [-0.02, 0.01, 27.13], [4.73, 5.48, 27.14], [-2.36, 6.86, 27.11], [-0.72, 6.84, 24.93], [-3.13, 5.47, 24.96], [6.33, 2.78, 24.97], [4.01, 6.86, 24.91], [5.54, 1.36, 36.04], [3.16, 5.5, 36.07], [3.16, 8.2, 36.07], [0.81, 6.85, 36.07], [2.37, 6.85, 33.94], [4.75, 2.74, 33.87], [4.75, -0.0, 33.87], [7.12, 1.37, 33.87], [-0.79, 6.85, 31.62], [6.33, -0.0, 31.62], [1.58, 5.48, 31.62], [3.95, 1.37, 31.62], [5.54, 1.37, 29.42], [3.16, 5.48, 29.38], [7.91, -0.0, 29.38], [0.79, 6.85, 29.38], [2.38, 6.86, 27.05], [4.74, 2.76, 27.1], [0.0, 8.21, 27.13], [7.14, 1.36, 27.14], [8.66, 1.32, 24.92], [6.31, 0.05, 24.91], [1.55, 5.43, 24.91], [3.93, 1.39, 24.94], [0.79, 4.11, 36.04], [3.16, 0.01, 36.07], [3.16, 2.72, 36.07], [0.81, 1.36, 36.07], [2.37, 1.37, 33.94], [-0.0, 5.48, 33.87], [-0.0, 2.74, 33.87], [2.37, 4.11, 33.87], [-0.79, 1.37, 31.62], [1.58, 2.74, 31.62], [1.58, -0.0, 31.62], [-0.79, 4.11, 31.62], [0.79, 4.11, 29.42], [3.16, -0.0, 29.37], [3.16, 2.74, 29.37], [0.79, 1.37, 29.37], [2.37, 1.37, 27.13], [0.0, 5.51, 27.14], [-0.0, 2.73, 27.1], [2.39, 4.13, 27.13], [3.94, 4.18, 24.93], [1.58, 2.71, 24.94], [1.61, 0.02, 24.95], [-0.83, 4.09, 24.96]], "largest_force_eV_per_A": 0.059}, "run_times": ["structure search with the learned potential PET-MAD and D3 (232 atoms): 660 s on 16 vCPUs (AMD EPYC).", "r²SCAN+rVV10 potentials and edges of a bulk crystal in our DFT code (10 atoms): 8 s on 16 vCPUs (AMD EPYC).", "HSE06 band edges of a bulk crystal in our DFT code (10 atoms): 20 s on 16 vCPUs (Intel Xeon).", "r²SCAN+rVV10 relaxation of a slab in our DFT code, 3 runs (72 to 232 atoms): 56 to 512 s each on 16 vCPUs (AMD EPYC).", "r²SCAN+rVV10 single point of a slab in our DFT code (232 atoms): 431 s on 60 vCPUs (AMD EPYC).", "r²SCAN+rVV10 single point of a slab in our DFT code, 2 runs (72 to 160 atoms): 100 to 129 s each on 16 vCPUs (AMD EPYC, Intel Xeon)."]}